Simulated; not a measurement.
{"series": "Adsorption of Mo(CO)6 on H-ended (100) faces, beyond DFT", "what_changes": "the semiconductor", "about": "These values are gathered from the members' own records, and the series may have further members that aren't given here. A pair of members is compared in the methods that have both. The methods disagree on it if two put it in opposite orders, each by more than any stated margin, and it's otherwise too close to tell if one is within that margin. Signs are counted likewise. A percentage is null where the mean size is within the margin. Agreement between methods doesn't show that they're right.", "quantities": [{"quantity": "adsorption energy, in eV", "methods_and_checks": ["Plane-wave PAW DFT, with one adsorbate in a periodic slab's cell. A learned potential proposed the poses, r²SCAN+rVV10 relaxed the best, and the other functionals took its lowest structure, which they relaxed again on metals and left as it was elsewhere, so another form may be lower in them. Each value is for the lowest structure found in which the adsorbate stays whole, counted from the clean slab and the free adsorbate, and is negative for binding. A member that reacted in every start, or in effect in its lowest structure, is missing. Reactions weren't searched for and no barrier was calculated, so a member with no remark on a lower product may be only metastable too. Members can also differ in their cell, as each one's coverage shows, and unlike surfaces in their slab's thickness and in how fully they're ended. The methods beyond DFT are single points on r²SCAN+rVV10's structures. The RPA takes the whole slab and PBEsol's orbitals, and rSE adds renormalised single excitations. A CCSD(T)-corrected value is RPA+rSE's on the slab, or failing that r²SCAN+rVV10's, plus CCSD(T)'s difference from it on a capped cluster."], "members": [{"member": "Si(100)-(2×1), with one H on each dimer atom", "note": "0.8 per nm²; no bond to the surface; in r²SCAN+rVV10 its class is unchecked against measurements; in CCSD(T) its class is unchecked against measurements", "CCSD(T)-corrected": -0.44, "RPA+rSE": -0.43, "RPA": -0.35, "r²SCAN+rVV10": -0.41, "rev-vdW-DF2": -0.37, "RPBE-D3": -0.39, "HSE06-D3": -0.55, "ωB97M-V": -0.51}, {"member": "Si₀.₅Ge₀.₅(100)-(2×1), with one H on each dimer atom", "note": "0.8 per nm²; no bond to the surface; in r²SCAN+rVV10 its class is unchecked against measurements; in RPA+rSE its class is unchecked against measurements", "RPA+rSE": -0.45, "RPA": -0.37, "r²SCAN+rVV10": -0.43, "rev-vdW-DF2": -0.36, "RPBE-D3": -0.41, "HSE06-D3": -0.57, "ωB97M-V": -0.52}], "agreement": {"margin": 0.05, "all methods": {"on_each_member's_sign": {"agree": 2, "disagree": 0}, "on_each_pair's_order": {"agree": 0, "disagree": 0, "too_close_to_tell": 1}}, "RPA against RPA+rSE": {"on_each_member's_sign": {"agree": 2, "disagree": 0}, "on_each_pair's_order": {"agree": 0, "disagree": 0, "too_close_to_tell": 1}, "mean_difference": 0.08, "mean_absolute_difference_as_percent_of_the_mean_size": 18.2, "mean_absolute_difference_in_changes_between_members_as_percent_of_their_mean_size": null}, "r²SCAN+rVV10 against RPA+rSE": {"on_each_member's_sign": {"agree": 2, "disagree": 0}, "on_each_pair's_order": {"agree": 0, "disagree": 0, "too_close_to_tell": 1}, "mean_difference": 0.02, "mean_absolute_difference_as_percent_of_the_mean_size": 4.5, "mean_absolute_difference_in_changes_between_members_as_percent_of_their_mean_size": null}, "rev-vdW-DF2 against RPA+rSE": {"on_each_member's_sign": {"agree": 2, "disagree": 0}, "on_each_pair's_order": {"agree": 0, "disagree": 0, "too_close_to_tell": 1}, "mean_difference": 0.075, "mean_absolute_difference_as_percent_of_the_mean_size": 17.0, "mean_absolute_difference_in_changes_between_members_as_percent_of_their_mean_size": null}, "RPBE-D3 against RPA+rSE": {"on_each_member's_sign": {"agree": 2, "disagree": 0}, "on_each_pair's_order": {"agree": 0, "disagree": 0, "too_close_to_tell": 1}, "mean_difference": 0.04, "mean_absolute_difference_as_percent_of_the_mean_size": 9.1, "mean_absolute_difference_in_changes_between_members_as_percent_of_their_mean_size": null}, "HSE06-D3 against RPA+rSE": {"on_each_member's_sign": {"agree": 2, "disagree": 0}, "on_each_pair's_order": {"agree": 0, "disagree": 0, "too_close_to_tell": 1}, "mean_difference": -0.12, "mean_absolute_difference_as_percent_of_the_mean_size": 27.3, "mean_absolute_difference_in_changes_between_members_as_percent_of_their_mean_size": null}, "ωB97M-V against RPA+rSE": {"on_each_member's_sign": {"agree": 2, "disagree": 0}, "on_each_pair's_order": {"agree": 0, "disagree": 0, "too_close_to_tell": 1}, "mean_difference": -0.075, "mean_absolute_difference_as_percent_of_the_mean_size": 17.0, "mean_absolute_difference_in_changes_between_members_as_percent_of_their_mean_size": null}}}]}